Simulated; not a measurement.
{"material": "Cmcm YSi(010) on P-1 HfZrO₄(110) [baddeleyite (110)]", "family": "metals on semiconductors and insulators", "design": {"substrate": "HfZrO4", "film": "YSi", "fit": 1}, "method": "One abrupt interface between two stoichiometric slabs in vacuum, at 0 K, with the film strained to the substrate. Indices are on the axes of each space group's standard setting. Each crystal was relaxed beforehand in r²SCAN+rVV10 in VASP. The learned potential PET-MAD ranked its faces and endings, and with D3 chose the arrangement, and but for magnetic metals and some other magnets set the film's thinning and inner displacements and each slab's far face, which DFT holds as they are. r²SCAN+rVV10 in our DFT code (PAW, 480 eV, dipole correction) relaxed up to 6 Å on each side of the interface, and the same atoms of each slab alone, for up to three pairs of endings. The values are those of the pair with the highest work of separation less the cost of its two cuts, which is the potential's less what the bare slabs gain in DFT. Band edges are those of the unstrained bulk crystals in HSE06, plus any spin–orbit shift from r²SCAN in VASP, lined up by the atoms' potentials in each slab's middle, and followed to the interface along any field there.", "check_against_measurements": {"summary": "The barriers were compared with published measurements on 249 pairs, whatever face was measured and with a pair's two barriers related by its measured gap, and were 0.45 eV off for electrons and 0.53 for holes (root mean square), with the largest misses on wide gaps. Their differences between two substrates under one metal beat predicting none, though for electrons only narrowly without the gaps of over 5 eV, but those between two metals on one substrate didn't: they were 0.44 eV off against 0.38, though 70% of those measured at 0.2 eV or more had the right sign. The works were compared with those of 62 pairs, mostly from liquid drops on ceramics or glass and then raised by 28% (the median by which the solid metals' calculated surface energies exceed their liquids' measured surface tensions), and were 0.76 J/m² too high on average, most of all on nitrides, SiC and diamond, and their differences were worse than predicting none (1.04 against 0.54 J/m²). The dipole is unchecked. Where two metals' barriers were calculated to differ by 0.65 eV or more, the measured difference was typically a third of that, so a ranking of metals is the calculation's, and may not hold in real contacts. The 25 electron barriers that were calculated at 0.6 eV or less, with 1.5 eV or more for holes, were 0.5 eV too low on average. About a fifth of the library was added after this comparison: most of its magnets, ordered alloys and semimetals, every crystal of over 24 atoms, and those with Pr, Nd or a noble gas. Eleven electron barriers with those metals, seven of them Cr's, were then 0.77 eV off, or 0.43 without Cr on BN, which was 2.2 eV too low. Three more were stopped unfinished.", "properties": {"electron barrier": {"bar": "missed, with an error in a change of substrate of 0.63 eV, against a bar of 0.40 and 1.31 for predicting no change", "least_change_taken_as_resolved": "0.65 eV"}, "hole barrier": {"bar": "missed, with an error in a change of substrate of 0.80 eV, against a bar of 0.40 and 1.71 for predicting no change", "least_change_taken_as_resolved": "0.8 eV"}}, "failed": {"a barrier's change between two metals on one substrate": "an error of 0.44 eV, against a bar of 0.40 and 0.38 for predicting no change", "work of separation": "an error in a change of 1.04 J/m², against a bar of 0.45 and 0.54 for predicting no change"}}, "known_limit": "Against measurements of liquid metals on crystals with a gap, this method's works of separation did worse than predicting no change. They are those of ideal, clean faces, and can be many times the measured ones, above all on diamond, SiC and nitrides.", "warnings": ["HfZrO₄ is a small ordered cell, which stands for a crystal whose mixed atoms are usually disordered. Its gap and band edges may differ from a random one's by a few tenths of an eV.", "Nothing tests how far the two crystals would react in time, or whether this interface could be grown. Other faces, endings or oxygen contents can give very different values."], "substrate": {"formula": "HfZrO4", "space_group": "P-1", "lattice_lengths_A": [5.118, 5.194, 5.295], "face": "(110)", "cells_in_the_ending": 1, "outer_planes_before_relaxing": "ZrO₃, Hf at 0.5 Å, O at 0.8 Å, O at 1.5 Å", "on_the_relaxed_bare_face": "each element's outermost atom lies at a depth of 0.0 Å for O, 0.4 Å for Zr and 0.5 Å for Hf", "hse06_gap_eV": 5.37, "r2scan_rvv10_gap_without_spin_orbit_coupling_eV": 4.29, "spin_orbit_coupling_included": true, "bare_ionisation_energy_eV": 6.95, "bare_electron_affinity_eV": 1.58}, "film": {"formula": "YSi", "space_group": "Cmcm", "lattice_lengths_A": [4.276, 10.526, 3.837], "face": "(010)", "cells_in_the_ending": 1, "outer_planes_before_relaxing": "Y, Si at 0.7 Å, Si at 2.3 Å, Y at 3.0 Å", "on_the_relaxed_bare_face": "each element's outermost atom lies at a depth of 0.0 Å for Y and 0.6 Å for Si", "note": "The lattice lengths are the unstrained crystal's, and the bare levels the strained film's.", "bare_work_function_eV": 2.47}, "fit": "7 cells of YSi(010) on 3 of HfZrO₄(110), with [20-1] along [1-11], in 114.9 Å² and 264 atoms; the film is strained by +1.1% and −1.0% in the plane and +0.1% along its normal", "values": {"electron_barrier_eV": 0.73, "hole_barrier_eV": 4.64, "work_of_separation_J_per_m2": 1.37, "shortest_distance_across_A": 2.28, "interface_dipole_eV": 0.16}, "standard_errors": {}, "definitions": {"electron_barrier_eV": "The substrate's conduction edge less the Fermi level.", "hole_barrier_eV": "The Fermi level less the substrate's valence edge.", "work_of_separation_J_per_m2": "The energy to part the interface into two relaxed slabs, with the film still strained.", "shortest_distance_across_A": "The shortest distance between an atom of the substrate and one of the film.", "interface_dipole_eV": "How far joining raises the film's levels against the substrate's, from where a common vacuum level puts them."}, "search": ["the learned potential PET-MAD, with D3's dispersion, relaxed 32 placings, and has a work of separation of 1.55 J/m² for this one", "HfZrO₄ ends, before relaxing and in one cell of its face, in ZrO₃, Hf at 0.5 Å, O at 0.8 Å, O at 1.5 Å", "YSi ends, before relaxing and in one cell of its face, in Y, Si at 0.7 Å, Si at 2.3 Å, Y at 3.0 Å", "HfZrO₄'s indices are on its ordered cell's axes, and its (110) is the (110) face of its parent baddeleyite"], "other_endings": [], "bonding": "shortest distance across 2.28 Å (Y–O, the film's atom first); contacts within 1.17 times their covalent radii and 0.7 Å of both atoms' shortest: Y–O 8.7 per nm² at 2.28–2.60 Å, Si–Zr 0.9 per nm² at 2.83 Å, Y–Zr 0.9 per nm² at 3.06 Å, Y–Hf 1.7 per nm² at 3.09–3.12 Å, Si–Hf 0.9 per nm² at 3.14 Å", "structure": {"cell_A": [[6.115, 7.237, 0.0], [-9.769, 7.237, 0.0], [0.0, 0.0, 46.08]], "symbols": "O O O Zr Hf O O Hf Zr O O O O O O Zr Hf O O Hf Zr O O O O O O Zr Hf O O Hf Zr O O O O O O Zr Hf O O Hf Zr O O O O O O Zr Hf O O Hf Zr O O O O O O Zr Hf O O Hf Zr O O O O O O Zr Hf O O Hf Zr O O O O O O Zr Hf O O Hf Zr O O O O O O Zr Hf O O Hf Zr O O O O O O Zr Hf O O Hf Zr O O O O O O Zr Hf O O Hf Zr O O O O O O Zr Hf O O Hf Zr O O O O O O Zr Hf O O Hf Zr O O O O O O Zr Hf O O Hf Zr O O O O O O Zr Hf O O Hf Zr O O O Y Si Si Y Y Si Si Y Y Si Si Y Y Si Si Y Y Si Si Y Y Si Si Y Y Si Si Y Y Si Si Y Y Si Si Y Y Si Si Y Y Si Si Y Y Si Si Y Y Si Si Y Y Si Si Y Y Si Si Y Y Si Si Y Y Si Si Y Y Si Si Y Y Si Si Y Y Si Si Y Y Si Si Y", "substrate_atoms": 180, "positions_from_the_learned_potential_A": [[-1.91, 11.41, 7.01], [-5.51, 4.26, 7.06], [-8.31, 7.14, 7.13], [-0.57, 9.81, 7.37], [-6.78, 5.89, 7.52], [-0.43, 7.72, 7.34], [-4.19, 9.51, 8.49], [-3.22, 11.31, 8.63], [-4.05, 7.47, 8.77], [-1.57, 9.94, 9.02], [-5.31, 5.78, 9.09], [-1.82, 12.92, 9.2], [-2.86, 7.9, 10.56], [-0.22, 7.99, 10.63], [-3.22, 10.87, 10.71], [-6.7, 6.22, 10.87], [-1.51, 9.62, 11.06], [-0.58, 11.42, 11.3], [-4.96, 5.94, 12.03], [-4.08, 7.76, 12.34], [-4.96, 3.95, 12.53], [-7.62, 6.56, 12.65], [-0.08, 9.4, 12.74], [-2.72, 9.46, 12.79], [-2.86, 11.64, 14.19], [-0.21, 11.7, 14.24], [-4.09, 7.31, 14.34], [-1.44, 9.92, 14.46], [-7.63, 6.11, 14.65], [-1.45, 7.92, 14.96], [0.33, 9.66, 15.65], [-4.91, 4.24, 15.96], [0.32, 7.67, 16.15], [-2.34, 10.28, 16.27], [-6.21, 5.88, 16.37], [-2.74, 13.18, 16.41], [-3.7, 8.13, 17.82], [-1.05, 8.19, 17.87], [-4.92, 3.79, 17.96], [-7.57, 6.4, 18.08], [-2.35, 9.83, 18.27], [-1.46, 11.64, 18.58], [-5.82, 6.16, 19.36], [0.35, 7.97, 19.56], [0.28, 11.38, 19.75], [-8.42, 6.76, 19.94], [-0.94, 9.61, 20.07], [-3.56, 9.68, 20.1], [-3.67, 11.9, 21.4], [-1.07, 11.83, 21.68], [0.3, 7.51, 21.59], [-2.32, 10.12, 21.82], [-8.42, 6.38, 21.98], [-2.3, 8.12, 22.36], [-0.59, 9.81, 23.37], [-5.73, 4.47, 23.32], [-0.57, 7.6, 23.43], [-3.26, 10.58, 23.65], [-6.95, 6.2, 23.69], [-3.67, 13.53, 23.63], [2.57, 4.17, 7.01], [-4.69, 11.5, 7.06], [2.28, 7.14, 7.13], [-5.87, 9.81, 7.37], [3.81, 5.89, 7.52], [-5.73, 7.72, 7.34], [0.28, 2.27, 8.49], [1.25, 4.07, 8.63], [-9.34, 7.47, 8.77], [-6.86, 9.94, 9.02], [-4.49, 13.01, 9.09], [2.65, 5.69, 9.2], [-8.16, 7.9, 10.56], [-5.52, 7.99, 10.63], [1.25, 3.63, 10.71], [3.89, 6.22, 10.87], [-6.81, 9.62, 11.06], [-5.88, 11.42, 11.3], [-4.14, 13.18, 12.03], [0.4, 0.52, 12.34], [-4.14, 11.18, 12.53], [2.97, 6.56, 12.65], [-5.37, 9.4, 12.74], [1.75, 2.22, 12.79], [1.61, 4.41, 14.19], [-5.51, 11.7, 14.24], [-9.38, 7.31, 14.34], [-6.74, 9.92, 14.46], [2.96, 6.11, 14.65], [-6.75, 7.92, 14.96], [-4.97, 9.66, 15.65], [-4.09, 11.48, 15.96], [-4.98, 7.67, 16.15], [2.14, 3.04, 16.27], [4.38, 5.88, 16.37], [1.74, 5.94, 16.41], [-8.99, 8.13, 17.82], [-6.34, 8.19, 17.87], [-4.1, 11.03, 17.96], [3.02, 6.4, 18.08], [2.13, 2.59, 18.27], [3.01, 4.4, 18.58], [4.78, 6.15, 19.32], [-4.92, 7.98, 19.54], [-4.99, 11.37, 19.72], [2.17, 6.84, 19.96], [-6.22, 9.58, 20.02], [0.9, 2.43, 20.07], [0.74, 4.65, 21.32], [3.39, 4.53, 21.43], [-4.86, 7.67, 21.61], [2.11, 2.92, 21.73], [2.01, 6.31, 21.9], [-7.48, 8.19, 22.27], [-5.87, 10.06, 23.44], [-4.88, 11.84, 23.01], [-5.74, 7.95, 23.36], [1.13, 3.34, 23.49], [3.54, 6.09, 23.27], [0.76, 5.96, 23.64], [-2.73, 4.17, 7.01], [-0.22, 4.26, 7.06], [-3.02, 7.14, 7.13], [-1.39, 2.58, 7.37], [-1.48, 5.89, 7.52], [4.86, 7.72, 7.34], [1.1, 9.51, 8.49], [-4.04, 4.07, 8.63], [1.25, 7.47, 8.77], [-2.39, 2.7, 9.02], [-0.02, 5.78, 9.09], [-2.64, 5.69, 9.2], [2.43, 7.9, 10.56], [5.07, 7.99, 10.63], [-4.04, 3.63, 10.71], [-1.41, 6.22, 10.87], [-2.33, 2.38, 11.06], [-1.41, 4.19, 11.3], [0.34, 5.94, 12.03], [1.22, 7.76, 12.34], [0.33, 3.95, 12.53], [-2.32, 6.56, 12.65], [-0.9, 2.16, 12.74], [2.57, 9.46, 12.79], [-3.68, 4.41, 14.19], [-1.04, 4.47, 14.24], [1.21, 7.31, 14.34], [-2.26, 2.68, 14.46], [-2.33, 6.11, 14.65], [3.84, 7.92, 14.96], [-0.5, 2.43, 15.65], [0.39, 4.24, 15.96], [-0.5, 0.43, 16.15], [-3.16, 3.04, 16.27], [-0.91, 5.88, 16.37], [-3.56, 5.94, 16.41], [1.6, 8.13, 17.82], [4.25, 8.19, 17.87], [0.38, 3.79, 17.96], [-2.28, 6.4, 18.08], [-3.17, 2.59, 18.27], [-2.29, 4.4, 18.58], [-0.51, 6.15, 19.28], [-0.44, 0.73, 19.53], [-0.55, 4.12, 19.69], [-3.18, 6.78, 19.92], [-1.79, 2.33, 20.03], [1.69, 9.68, 20.07], [-4.59, 4.62, 21.51], [-1.97, 4.66, 21.36], [-0.33, 0.38, 21.54], [-3.24, 2.93, 21.72], [-3.23, 6.33, 21.9], [2.62, 8.27, 22.62], [-1.46, 2.61, 22.8], [-0.55, 4.39, 22.92], [4.63, 7.83, 23.13], [-3.96, 3.46, 23.71], [-1.83, 5.9, 23.52], [-4.43, 6.2, 23.69], [3.96, 8.09, 39.07], [0.29, 2.4, 38.47], [-1.55, 2.92, 36.9], [0.9, 4.46, 36.19], [-1.54, 2.92, 33.9], [-0.32, 0.33, 33.22], [-0.93, 4.98, 31.62], [0.29, 2.4, 30.94], [3.94, 8.13, 28.59], [0.26, 2.43, 27.89], [-1.41, 2.96, 26.17], [1.16, 4.46, 25.51], [-0.93, 4.99, 39.07], [1.51, 6.54, 38.47], [-0.32, 7.05, 36.9], [2.13, 8.6, 36.19], [-0.32, 7.05, 33.9], [0.9, 4.47, 33.22], [0.29, 9.12, 31.62], [1.51, 6.53, 30.94], [-0.9, 5.03, 28.54], [1.53, 6.58, 27.78], [-0.37, 7.23, 26.28], [2.18, 8.97, 25.25], [0.29, 9.12, 39.07], [-3.38, 3.44, 38.47], [-5.21, 3.95, 36.9], [-2.76, 5.5, 36.19], [-5.21, 3.95, 33.9], [2.13, 8.6, 33.22], [-4.6, 6.02, 31.62], [-3.38, 3.43, 30.94], [0.33, 9.12, 28.59], [-3.32, 3.45, 27.78], [0.73, 11.19, 26.41], [-2.96, 5.51, 25.43], [-4.6, 6.02, 39.07], [-2.15, 7.57, 38.47], [-3.99, 8.09, 36.9], [-1.54, 9.63, 36.19], [-3.98, 8.08, 33.9], [-2.76, 5.5, 33.22], [-3.37, 10.15, 31.62], [-2.15, 7.57, 30.94], [-4.54, 5.98, 28.65], [-2.12, 7.6, 27.91], [-4.08, 8.03, 26.4], [-1.77, 9.84, 25.46], [-3.37, 10.16, 39.07], [-0.93, 11.71, 38.47], [-2.76, 12.22, 36.9], [-6.43, 6.53, 36.19], [-2.76, 12.22, 33.9], [-1.54, 9.63, 33.22], [-8.26, 7.05, 31.62], [-0.93, 11.7, 30.94], [-3.39, 10.1, 28.69], [-0.95, 11.66, 28.08], [-2.81, 12.15, 26.67], [-6.56, 6.42, 25.94], [-8.26, 7.06, 39.07], [-5.82, 8.61, 38.47], [-7.65, 9.12, 36.9], [-5.2, 10.67, 36.19], [-7.65, 9.12, 33.9], [-6.43, 6.53, 33.22], [2.73, 3.95, 31.62], [-5.82, 8.6, 30.94], [-8.31, 7.06, 28.73], [-5.83, 8.57, 28.03], [-7.59, 9.05, 26.46], [-5.19, 10.5, 25.79], [2.73, 3.95, 39.07], [-4.59, 12.74, 38.47], [3.34, 6.02, 36.9], [-0.33, 0.33, 36.19], [3.35, 6.02, 33.9], [-5.2, 10.67, 33.22], [3.96, 8.08, 31.62], [-4.59, 12.74, 30.94], [2.69, 3.95, 28.65], [-4.67, 12.73, 28.06], [3.46, 6.04, 26.36], [-0.15, 0.18, 25.82]], "relaxed_positions_A": [[-1.91, 11.41, 7.01], [-5.51, 4.26, 7.06], [-8.31, 7.14, 7.13], [-0.57, 9.81, 7.37], [-6.78, 5.89, 7.52], [-0.43, 7.72, 7.34], [-4.19, 9.51, 8.49], [-3.22, 11.31, 8.63], [-4.05, 7.47, 8.77], [-1.57, 9.94, 9.02], [-5.31, 5.78, 9.09], [-1.82, 12.92, 9.2], [-2.86, 7.9, 10.56], [-0.22, 7.99, 10.63], [-3.22, 10.87, 10.71], [-6.7, 6.22, 10.87], [-1.51, 9.62, 11.06], [-0.58, 11.42, 11.3], [-4.96, 5.94, 12.03], [-4.08, 7.76, 12.34], [-4.96, 3.95, 12.53], [-7.62, 6.56, 12.65], [-0.08, 9.4, 12.74], [-2.72, 9.46, 12.79], [-2.86, 11.64, 14.19], [-0.21, 11.7, 14.24], [-4.09, 7.31, 14.34], [-1.44, 9.92, 14.46], [-7.63, 6.11, 14.65], [-1.45, 7.92, 14.96], [0.33, 9.66, 15.65], [-4.91, 4.24, 15.96], [0.32, 7.67, 16.15], [-2.34, 10.28, 16.27], [-6.21, 5.88, 16.37], [-2.74, 13.18, 16.41], [-3.7, 8.13, 17.82], [-1.05, 8.19, 17.87], [-4.92, 3.79, 17.96], [-7.57, 6.4, 18.08], [-2.35, 9.83, 18.27], [-1.46, 11.64, 18.58], [-5.79, 6.15, 19.31], [0.36, 7.95, 19.61], [0.28, 11.38, 19.78], [-8.39, 6.74, 19.91], [-0.93, 9.6, 20.04], [-3.55, 9.68, 20.08], [-3.65, 11.9, 21.4], [-1.03, 11.84, 21.67], [0.28, 7.48, 21.6], [-2.29, 10.11, 21.85], [-8.38, 6.39, 22.01], [-2.3, 8.11, 22.33], [-0.66, 9.83, 23.39], [-5.7, 4.43, 23.34], [-0.56, 7.61, 23.5], [-3.26, 10.54, 23.6], [-6.9, 6.21, 23.69], [-3.65, 13.54, 23.59], [2.57, 4.17, 7.01], [-4.69, 11.5, 7.06], [2.28, 7.14, 7.13], [-5.87, 9.81, 7.37], [3.81, 5.89, 7.52], [-5.73, 7.72, 7.34], [0.28, 2.27, 8.49], [1.25, 4.07, 8.63], [-9.34, 7.47, 8.77], [-6.86, 9.94, 9.02], [-4.49, 13.01, 9.09], [2.65, 5.69, 9.2], [-8.16, 7.9, 10.56], [-5.52, 7.99, 10.63], [1.25, 3.63, 10.71], [3.89, 6.22, 10.87], [-6.81, 9.62, 11.06], [-5.88, 11.42, 11.3], [-4.14, 13.18, 12.03], [0.4, 0.52, 12.34], [-4.14, 11.18, 12.53], [2.97, 6.56, 12.65], [-5.37, 9.4, 12.74], [1.75, 2.22, 12.79], [1.61, 4.41, 14.19], [-5.51, 11.7, 14.24], [-9.38, 7.31, 14.34], [-6.74, 9.92, 14.46], [2.96, 6.11, 14.65], [-6.75, 7.92, 14.96], [-4.97, 9.66, 15.65], [-4.09, 11.48, 15.96], [-4.98, 7.67, 16.15], [2.14, 3.04, 16.27], [4.38, 5.88, 16.37], [1.74, 5.94, 16.41], [-8.99, 8.13, 17.82], [-6.34, 8.19, 17.87], [-4.1, 11.03, 17.96], [3.02, 6.4, 18.08], [2.13, 2.59, 18.27], [3.01, 4.4, 18.58], [4.79, 6.15, 19.31], [-4.91, 7.97, 19.57], [-4.99, 11.36, 19.76], [2.14, 6.79, 19.91], [-6.2, 9.58, 19.99], [0.93, 2.44, 20.04], [0.74, 4.61, 21.33], [3.42, 4.52, 21.45], [-4.84, 7.64, 21.6], [2.14, 2.91, 21.81], [2.03, 6.27, 21.91], [-7.4, 8.18, 22.25], [-5.87, 10.05, 23.44], [-4.83, 11.84, 23.05], [-5.68, 7.94, 23.39], [1.14, 3.35, 23.52], [3.54, 6.08, 23.3], [0.79, 5.96, 23.61], [-2.73, 4.17, 7.01], [-0.22, 4.26, 7.06], [-3.02, 7.14, 7.13], [-1.39, 2.58, 7.37], [-1.48, 5.89, 7.52], [4.86, 7.72, 7.34], [1.1, 9.51, 8.49], [-4.04, 4.07, 8.63], [1.25, 7.47, 8.77], [-2.39, 2.7, 9.02], [-0.02, 5.78, 9.09], [-2.64, 5.69, 9.2], [2.43, 7.9, 10.56], [5.07, 7.99, 10.63], [-4.04, 3.63, 10.71], [-1.41, 6.22, 10.87], [-2.33, 2.38, 11.06], [-1.41, 4.19, 11.3], [0.34, 5.94, 12.03], [1.22, 7.76, 12.34], [0.33, 3.95, 12.53], [-2.32, 6.56, 12.65], [-0.9, 2.16, 12.74], [2.57, 9.46, 12.79], [-3.68, 4.41, 14.19], [-1.04, 4.47, 14.24], [1.21, 7.31, 14.34], [-2.26, 2.68, 14.46], [-2.33, 6.11, 14.65], [3.84, 7.92, 14.96], [-0.5, 2.43, 15.65], [0.39, 4.24, 15.96], [-0.5, 0.43, 16.15], [-3.16, 3.04, 16.27], [-0.91, 5.88, 16.37], [-3.56, 5.94, 16.41], [1.6, 8.13, 17.82], [4.25, 8.19, 17.87], [0.38, 3.79, 17.96], [-2.28, 6.4, 18.08], [-3.17, 2.59, 18.27], [-2.29, 4.4, 18.58], [-0.5, 6.14, 19.24], [-0.41, 0.72, 19.56], [-0.54, 4.11, 19.71], [-3.15, 6.78, 19.9], [-1.77, 2.32, 19.98], [1.69, 9.68, 20.04], [-4.58, 4.62, 21.48], [-1.94, 4.67, 21.36], [-0.2, 0.45, 21.53], [-3.24, 2.92, 21.73], [-3.2, 6.32, 21.91], [2.71, 8.2, 22.35], [-1.46, 2.62, 22.79], [-0.55, 4.38, 22.95], [4.62, 7.8, 23.05], [-4.07, 3.23, 23.6], [-1.81, 5.9, 23.53], [-4.38, 6.15, 23.66], [3.85, 8.17, 39.13], [0.18, 2.48, 38.53], [-1.66, 3.0, 36.96], [0.79, 4.55, 36.25], [-1.65, 3.0, 33.96], [-0.43, 0.41, 33.28], [-1.04, 5.06, 31.68], [0.18, 2.48, 31.0], [3.86, 8.19, 28.68], [0.16, 2.5, 27.99], [-1.52, 3.08, 26.31], [1.05, 4.58, 25.59], [-1.04, 5.07, 39.13], [1.4, 6.62, 38.53], [-0.43, 7.13, 36.96], [2.02, 8.68, 36.25], [-0.43, 7.13, 33.96], [0.79, 4.55, 33.28], [0.19, 9.2, 31.68], [1.41, 6.61, 31.0], [-1.0, 5.12, 28.62], [1.43, 6.67, 27.93], [-0.4, 7.3, 26.31], [2.18, 8.95, 25.47], [0.18, 9.2, 39.13], [-3.49, 3.52, 38.53], [-5.32, 4.03, 36.96], [-2.87, 5.58, 36.25], [-5.32, 4.03, 33.96], [2.02, 8.68, 33.28], [-4.7, 6.1, 31.68], [-3.48, 3.51, 31.0], [0.22, 9.2, 28.63], [-3.4, 3.55, 27.91], [0.71, 11.27, 26.43], [-2.93, 5.66, 25.51], [-4.71, 6.1, 39.13], [-2.26, 7.65, 38.53], [-4.09, 8.17, 36.96], [-1.65, 9.71, 36.25], [-4.09, 8.17, 33.96], [-2.87, 5.58, 33.28], [-3.48, 10.23, 31.68], [-2.26, 7.65, 31.0], [-4.66, 6.07, 28.68], [-2.23, 7.67, 27.96], [-4.2, 8.1, 26.41], [-1.87, 9.87, 25.47], [-3.48, 10.24, 39.13], [-1.04, 11.79, 38.53], [-2.87, 12.3, 36.96], [-6.54, 6.61, 36.25], [-2.87, 12.3, 33.96], [-1.65, 9.72, 33.28], [-8.37, 7.13, 31.68], [-1.03, 11.78, 31.0], [-3.5, 10.17, 28.72], [-1.06, 11.73, 28.09], [-2.95, 12.2, 26.63], [-6.71, 6.48, 25.96], [-8.37, 7.14, 39.13], [-5.93, 8.69, 38.53], [-7.76, 9.2, 36.96], [-5.31, 10.75, 36.25], [-7.76, 9.2, 33.96], [-6.54, 6.61, 33.28], [2.63, 4.03, 31.68], [-5.92, 8.68, 31.0], [-8.44, 7.11, 28.75], [-5.96, 8.63, 28.08], [-7.76, 9.13, 26.51], [-5.39, 10.55, 25.84], [2.62, 4.04, 39.13], [-4.7, 12.82, 38.53], [3.24, 6.1, 36.96], [-0.43, 0.41, 36.25], [3.24, 6.1, 33.96], [-5.31, 10.75, 33.28], [3.85, 8.17, 31.68], [-4.7, 12.82, 31.0], [2.59, 4.02, 28.71], [-4.76, 12.77, 28.11], [3.32, 6.12, 26.47], [-0.34, 0.27, 25.87]], "largest_force_eV_per_A": 0.044}, "run_times": ["structure search with the learned potential PET-MAD and D3 (264 atoms): 438 s on 16 vCPUs (AMD EPYC).", "r²SCAN+rVV10 potentials and edges of a bulk crystal in our DFT code (12 atoms): 6 s on 16 vCPUs (AMD EPYC).", "HSE06 band edges of a bulk crystal in our DFT code (12 atoms): 9 s on 16 vCPUs (AMD EPYC).", "r²SCAN+rVV10 relaxation of a slab in our DFT code (264 atoms): 7,695 s on 16 vCPUs (Intel Xeon).", "r²SCAN+rVV10 single point of a slab in our DFT code (264 atoms): 654 s on 60 vCPUs (Intel Xeon).", "r²SCAN+rVV10 relaxation of a slab in our DFT code (180 atoms): 242 s on 16 vCPUs (Intel Xeon).", "r²SCAN+rVV10 single point of a slab in our DFT code (180 atoms): 350 s on 16 vCPUs (Intel Xeon).", "r²SCAN+rVV10 relaxation of a slab in our DFT code (84 atoms): 222 s on 16 vCPUs (Intel Xeon).", "r²SCAN+rVV10 single point of a slab in our DFT code (84 atoms): 289 s on 16 vCPUs (Intel Xeon)."]}